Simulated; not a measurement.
{"material": "P-3m1 ZrS₂(0001) on R-3m Ca₂Pt₃O₈(0001)", "family": "junctions of semiconductors and insulators", "design": {"substrate": "Ca2Pt3O8", "film": "ZrS2", "fit": 1}, "method": "One abrupt interface between two stoichiometric slabs in vacuum, at 0 K, with the film strained to the substrate. Indices are on the axes of each space group's standard setting. Each crystal was relaxed beforehand in r²SCAN+rVV10 in VASP. The learned potential PET-MAD ranked its faces and endings, and with D3 chose the arrangement, and but for magnetic metals and some other magnets set the film's thinning and inner displacements and each slab's far face, which DFT holds as they are. r²SCAN+rVV10 in our DFT code (PAW, 480 eV, dipole correction) relaxed up to 6 Å on each side of the interface, and the same atoms of each slab alone, for up to three pairs of endings. The values are those of the pair with the highest work of separation less the cost of its two cuts, which is the potential's less what the bare slabs gain in DFT. Band edges are those of the unstrained bulk crystals in HSE06, plus any spin–orbit shift from r²SCAN in VASP, lined up by the atoms' potentials in each slab's middle, and followed to the interface along any field there.", "check_against_measurements": {"summary": "The valence offsets were compared with published measurements on 103 pairs, whatever face was measured, and the conduction offsets on 40, many of them derived from measured gaps. They were 0.91 and 0.93 eV off (root mean square). Half of the valence offsets were within 0.38 eV, but 19 missed by over 1 eV, and the worst by 3.9 eV. Sorted afterwards, those with a face that is said to be made neutral by a partly filled plane, or with a warning of a field, did no better than predicting no change, and those with a gap of over 6 eV were about 1.2 eV off. The work and the dipole are unchecked. About a fifth of the library was added after this comparison: most of its magnets, ordered alloys and semimetals, every crystal of over 24 atoms, and those with Pr, Nd or a noble gas.", "properties": {"valence offset": {"bar": "missed, with a mean error in a change of 0.92 eV, against a bar of 0.35 and 1.76 for predicting no change", "least_change_taken_as_resolved": "0.95 eV"}, "conduction offset": {"bar": "missed, with a mean error in a change of 0.70 eV, against a bar of 0.35 and 1.42 for predicting no change", "least_change_taken_as_resolved": "0.95 eV"}}}, "known_limit": "Our DFT code often warns that a k-mesh, which is shifted off Γ, lacks the crystal's symmetry. For 107 bulk crystals with that warning, the HSE06 gaps were within 0.1 eV of VASP's. Its effect on the slabs is untested.", "warnings": ["Nothing tests how far the two crystals would react in time, or whether this interface could be grown. Other faces, endings or oxygen contents can give very different values."], "caution": "Some of these results are doubtful; see the notes after them.", "substrate": {"formula": "Ca2Pt3O8", "space_group": "R-3m", "lattice_lengths_A": [6.228, 6.228, 15.309], "face": "(0001)", "cells_in_the_ending": 1, "outer_planes_before_relaxing": "Ca, O₄ at 1.2 Å, Pt₃ at 2.2 Å", "on_the_relaxed_bare_face": "each element's outermost atom lies at a depth of 0.0 Å for Ca, 0.7 Å for O and 1.8 Å for Pt", "hse06_gap_eV": 2.96, "r2scan_rvv10_gap_without_spin_orbit_coupling_eV": 1.42, "spin_orbit_coupling_included": true, "bare_ionisation_energy_eV": 4.19, "bare_electron_affinity_eV": 1.23}, "film": {"formula": "ZrS2", "space_group": "P-3m1", "lattice_lengths_A": [3.678, 3.678, 5.856], "face": "(0001)", "cells_in_the_ending": 1, "outer_planes_before_relaxing": "S, Zr at 1.4 Å, S at 2.9 Å", "on_the_relaxed_bare_face": "each element's outermost atom lies at a depth of 0.0 Å for S and 1.5 Å for Zr", "note": "The lattice lengths are the unstrained crystal's, and the bare levels the strained film's.", "hse06_gap_eV": 1.67, "r2scan_rvv10_gap_without_spin_orbit_coupling_eV": 1.17, "spin_orbit_coupling_included": true, "bare_ionisation_energy_eV": 6.76, "bare_electron_affinity_eV": 5.09}, "fit": "3 cells of ZrS₂(0001) on 1 of Ca₂Pt₃O₈(0001), with [01-10] along [1-210], in 33.6 Å² and 101 atoms; the film is strained by −2.2% and −2.2% in the plane and +2.6% along its normal", "values": {"valence_offset_eV": -0.15, "conduction_offset_eV": -1.44, "work_of_separation_J_per_m2": 0.58, "shortest_distance_across_A": 3.02, "interface_dipole_eV": 2.41, "alignment": "staggered (type II), with the lower conduction edge in ZrS₂ and the higher valence edge in Ca₂Pt₃O₈"}, "standard_errors": {}, "definitions": {"valence_offset_eV": "The film's valence edge less the substrate's.", "conduction_offset_eV": "The film's conduction edge less the substrate's.", "work_of_separation_J_per_m2": "The energy to part the interface into two relaxed slabs, with the film still strained.", "shortest_distance_across_A": "The shortest distance between an atom of the substrate and one of the film.", "interface_dipole_eV": "How far joining raises the film's levels against the substrate's, from where a common vacuum level puts them."}, "search": ["the learned potential PET-MAD, with D3's dispersion, relaxed 32 placings, and has a work of separation of 0.76 J/m² for this one", "Ca₂Pt₃O₈ ends, before relaxing and in one cell of its face, in Ca, O₄ at 1.2 Å, Pt₃ at 2.2 Å", "ZrS₂ ends, before relaxing and in one cell of its face, in S, Zr at 1.4 Å, S at 2.9 Å"], "other_endings": [], "bonding": "shortest distance across 3.02 Å (S–Ca, the film's atom first); contacts within 1.17 times their covalent radii and 0.7 Å of both atoms' shortest: S–Ca 8.9 per nm² at 3.02–3.04 Å", "structure": {"cell_A": [[6.228, 0.0, 0.0], [-3.114, 5.393, 0.0], [0.0, 0.0, 60.48]], "symbols": "Ca O O O O Pt Pt Pt O O O O Ca Ca O O O O Pt Pt Pt O O O O Ca Ca O O O O Pt Pt Pt O O O O Ca Ca O O O O Pt Pt Pt O O O O Ca Ca O O O O Pt Pt Pt O O O O Ca S Zr S S Zr S S Zr S S Zr S S Zr S S Zr S S Zr S S Zr S S Zr S S Zr S S Zr S S Zr S", "substrate_atoms": 65, "positions_from_the_learned_potential_A": [[6.22, 0.0, 6.71], [1.75, 1.01, 7.36], [4.47, 1.02, 7.35], [3.11, 3.38, 7.36], [0.0, 3.6, 7.43], [1.56, 2.7, 8.42], [3.11, 0.01, 8.42], [4.66, 2.7, 8.42], [3.11, 1.8, 9.41], [1.4, 4.41, 9.5], [-1.4, 4.41, 9.5], [-0.0, 1.98, 9.5], [0.0, 0.0, 10.68], [-0.0, 3.6, 11.29], [1.72, 4.59, 12.44], [-1.72, 4.59, 12.44], [0.0, 1.61, 12.44], [3.11, 1.8, 12.56], [4.67, 0.9, 13.53], [3.11, 3.6, 13.53], [1.56, 0.9, 13.53], [0.0, 0.0, 14.49], [4.51, 2.6, 14.62], [1.72, 2.6, 14.62], [3.11, 0.19, 14.62], [0.0, 3.6, 15.75], [3.11, 1.8, 16.41], [-1.39, 2.79, 17.54], [1.39, 2.79, 17.54], [0.0, 5.21, 17.54], [3.11, 5.39, 17.67], [-1.56, 4.49, 18.63], [0.0, 1.8, 18.63], [1.56, 4.49, 18.63], [0.0, 3.6, 19.59], [1.39, 0.8, 19.72], [4.83, 0.8, 19.72], [3.11, 3.78, 19.72], [3.11, 1.8, 20.86], [0.0, 0.0, 21.51], [1.72, 0.99, 22.64], [4.51, 0.99, 22.64], [3.11, 3.41, 22.64], [-0.0, 3.6, 22.77], [1.56, 2.7, 23.73], [3.11, 0.0, 23.73], [-1.56, 2.7, 23.73], [3.11, 1.8, 24.7], [1.39, 4.4, 24.82], [-1.39, 4.4, 24.82], [-0.0, 1.99, 24.82], [-3.11, 5.39, 25.98], [0.0, 3.59, 26.62], [1.73, 4.58, 27.74], [-1.72, 4.59, 27.74], [0.0, 1.6, 27.74], [3.12, 1.79, 27.84], [4.67, 0.89, 28.83], [3.12, 3.58, 28.83], [1.57, 0.9, 28.83], [3.12, 5.39, 29.81], [4.53, 2.6, 29.84], [1.71, 2.61, 29.84], [3.11, 0.16, 29.84], [0.0, 3.59, 30.82], [3.14, 5.35, 53.77], [-1.02, 5.34, 52.29], [4.17, 3.55, 50.81], [3.13, 5.35, 47.87], [-1.02, 5.34, 46.39], [4.17, 3.55, 44.9], [3.13, 5.35, 41.86], [-1.02, 5.34, 40.38], [4.17, 3.55, 38.89], [3.13, 5.36, 35.98], [-1.03, 5.36, 34.52], [4.16, 3.56, 33.01], [3.14, 1.75, 53.77], [5.21, 1.74, 52.29], [1.06, 5.35, 50.81], [3.13, 1.75, 47.87], [5.21, 1.75, 46.39], [1.06, 5.34, 44.9], [3.13, 1.75, 41.86], [5.21, 1.75, 40.38], [1.06, 5.34, 38.89], [3.13, 1.76, 35.97], [5.21, 1.76, 34.52], [1.05, 5.36, 33.01], [0.02, 3.55, 53.77], [2.1, 3.54, 52.29], [1.06, 1.75, 50.81], [0.02, 3.55, 47.87], [2.1, 3.55, 46.39], [1.06, 1.75, 44.9], [0.02, 3.55, 41.86], [2.1, 3.55, 40.38], [1.06, 1.75, 38.89], [0.02, 3.56, 35.98], [2.09, 3.56, 34.52], [1.05, 1.76, 33.01]], "relaxed_positions_A": [[6.22, 0.0, 6.71], [1.75, 1.01, 7.36], [4.47, 1.02, 7.35], [3.11, 3.38, 7.36], [0.0, 3.6, 7.43], [1.56, 2.7, 8.42], [3.11, 0.01, 8.42], [4.66, 2.7, 8.42], [3.11, 1.8, 9.41], [1.4, 4.41, 9.5], [-1.4, 4.41, 9.5], [-0.0, 1.98, 9.5], [0.0, 0.0, 10.68], [-0.0, 3.6, 11.29], [1.72, 4.59, 12.44], [-1.72, 4.59, 12.44], [0.0, 1.61, 12.44], [3.11, 1.8, 12.56], [4.67, 0.9, 13.53], [3.11, 3.6, 13.53], [1.56, 0.9, 13.53], [0.0, 0.0, 14.49], [4.51, 2.6, 14.62], [1.72, 2.6, 14.62], [3.11, 0.19, 14.62], [0.0, 3.6, 15.75], [3.11, 1.8, 16.41], [-1.39, 2.79, 17.54], [1.39, 2.79, 17.54], [0.0, 5.21, 17.54], [3.11, 5.39, 17.67], [-1.56, 4.49, 18.63], [0.0, 1.8, 18.63], [1.56, 4.49, 18.63], [0.0, 3.6, 19.59], [1.39, 0.8, 19.72], [4.83, 0.8, 19.72], [3.11, 3.78, 19.72], [3.11, 1.8, 20.86], [0.0, 0.0, 21.51], [1.72, 0.99, 22.64], [4.51, 0.99, 22.64], [3.11, 3.41, 22.64], [0.0, 3.6, 22.77], [1.56, 2.7, 23.73], [3.11, 0.0, 23.73], [-1.56, 2.7, 23.73], [3.11, 1.8, 24.7], [1.39, 4.4, 24.82], [-1.39, 4.4, 24.82], [0.0, 1.99, 24.82], [-3.11, 5.39, 25.96], [0.0, 3.59, 26.61], [1.72, 4.58, 27.74], [-1.71, 4.58, 27.74], [-0.0, 1.61, 27.74], [3.12, 1.79, 27.84], [4.67, 0.89, 28.82], [3.12, 3.58, 28.81], [1.56, 0.9, 28.82], [3.12, 5.39, 29.77], [4.54, 2.6, 29.83], [1.7, 2.61, 29.83], [3.11, 0.15, 29.83], [0.0, 3.59, 30.81], [3.13, 5.36, 53.8], [-1.02, 5.35, 52.32], [4.17, 3.56, 50.85], [3.13, 5.36, 47.91], [-1.02, 5.36, 46.42], [4.17, 3.56, 44.94], [3.13, 5.36, 41.89], [-1.02, 5.36, 40.41], [4.17, 3.56, 38.93], [3.13, 5.36, 35.98], [-1.03, 5.36, 34.52], [4.16, 3.57, 33.0], [3.13, 1.76, 53.8], [5.21, 1.76, 52.32], [1.06, 5.36, 50.85], [3.13, 1.76, 47.91], [5.21, 1.76, 46.42], [1.06, 5.36, 44.94], [3.13, 1.76, 41.89], [5.21, 1.76, 40.41], [1.06, 5.36, 38.93], [3.13, 1.77, 35.98], [5.2, 1.77, 34.51], [1.06, 5.37, 33.0], [0.02, 3.56, 53.8], [2.09, 3.55, 52.32], [1.06, 1.76, 50.85], [0.02, 3.56, 47.91], [2.1, 3.56, 46.42], [1.06, 1.76, 44.94], [0.02, 3.56, 41.89], [2.1, 3.56, 40.41], [1.06, 1.76, 38.93], [0.01, 3.57, 35.98], [2.09, 3.56, 34.51], [1.05, 1.76, 33.0]], "largest_force_eV_per_A": 0.029}, "notes_on_the_results": {"warnings": ["The slab of Ca₂Pt₃O₈ carries a field, by which its levels are put 0.17 eV higher at the interface than in its middle. The values are less sure for that.", "The joined cell has next to no gap in r²SCAN, so the offsets depend on how the states there are filled."]}, "run_times": ["structure search with the learned potential PET-MAD and D3 (101 atoms): 248 s on 16 vCPUs (AMD EPYC).", "r²SCAN+rVV10 potentials and edges of a bulk crystal in our DFT code, 2 runs (3 to 13 atoms): 8 to 11 s each on 16 vCPUs (Intel Xeon).", "HSE06 band edges of a bulk crystal in our DFT code, 2 runs (3 to 13 atoms): 8 to 10 s each on 16 vCPUs (AMD EPYC).", "r²SCAN+rVV10 relaxation of a slab in our DFT code, 3 runs (36 to 101 atoms): 48 to 285 s each on 16 vCPUs (AMD EPYC, Intel Xeon).", "r²SCAN+rVV10 single point of a slab in our DFT code, 3 runs (36 to 101 atoms): 14 to 110 s each on 16 vCPUs (AMD EPYC, Intel Xeon)."]}